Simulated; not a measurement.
{"formula": "Cs2LiScAs2", "space_group": "Ibam", "property": "Bader charges", "method": {"name": "r²SCAN+rVV10, with Bader's analysis of the density", "program": "our DFT code", "known_error": "In our tests on over 100 crystals, our DFT code's and VASP's mean charges of an element differed by 0.01 e in the median, and by about 0.3 e at most, in perchlorates, where our DFT code's match a calculation with all the electrons."}, "notes": ["A Bader charge is not an oxidation state: in a salt it's usually smaller, and in an alloy it also counts how the atoms share the space.", "Our own script averages the atoms' charges, and gives any maximum of the density on a bond between two like atoms of a non-metal or metalloid to those atoms.", "The remaining notes are on the crystal's structure and ground state.", "The gap in r²SCAN+rVV10 is typically 20 to 30% too narrow, by our tests."], "structure": {"cell": {"a": 6.714, "b": 16.308, "c": 6.746}, "sites": [["Cs", "8j", 0.2146, 0.1807, 0], ["Li", "4a", 0, 0, 0.25], ["Sc", "4b", 0.5, 0, 0.25], ["As", "8j", 0.2324, 0.4178, 0]], "relaxed_in": "r²SCAN+rVV10", "starting_structure": "a guess, made by putting other elements into another crystal's structure, and relaxing or resizing it with learned potentials"}, "values": {"mean_charges_e": {"Cs": 0.68, "Li": 0.87, "Sc": 1.61, "As": -1.93}, "mean_basin_volumes_Å3": {"Cs": 38.6, "Li": 4.2, "Sc": 12.6, "As": 45.3}}, "ground_state": {"method": "r²SCAN+rVV10", "program": "our DFT code", "energy_above_hull_meV_per_atom": 0, "magnetic_order": "none"}, "run_times": {"this_property": ["Our DFT code, r²SCAN+rVV10 single point with Bader charges (12 atoms, 120 k-points): 19 s on 4 vCPUs (AMD EPYC)."]}}